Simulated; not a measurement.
{"formula": "Ca5As8", "space_group": "C2/m", "property": "effective masses", "method": {"name": "r²SCAN+rVV10 without spin–orbit coupling or phonons, as the bare bands' conductivity masses, averaged over each edge's carriers at 300 K", "program": "The DFT code and BoltzTraP2 26.3.1", "known_error": "In our tests against HSE06 with spin–orbit coupling, r²SCAN's mean masses were 8% off for the electrons of 12 semiconductors and 13% off for the holes of nine, which were mostly too light."}, "notes": ["A carrier's mass is the harmonic mean over directions.", "The distance to the next band is the least at one k-point, among the states within 0.1 eV of the edge.", "Coordinates of k are in the reciprocal axes of the conventional cell."], "caution": "The crystal's structure or ground state is in some doubt; see the notes after the results.", "values": {"electron_mass_mₑ": 0.43, "electron_masses_by_direction_mₑ": {"along b": 0.32, "at 8° from the normal to the bc plane": 0.34, "at 8° from c": 1.2}, "electron_density_of_states_mass_mₑ": 0.99, "effective_density_of_conduction_states_at_300_K_per_cm3": 2.5e+19, "conduction_bottom_at": "near k = (0.67, 0, −0.53)", "distance_to_the_next_conduction_band_eV": 0.17, "hole_mass_mₑ": 0.45, "hole_masses_by_direction_mₑ": {"along a": 0.23, "along b": 0.65, "normal to the ab plane": 1.2}, "hole_density_of_states_mass_mₑ": 0.55, "effective_density_of_valence_states_at_300_K_per_cm3": 1e+19, "valence_top_at": "Γ", "distance_to_the_next_valence_band_eV": 0.02}, "structure": {"cell": {"a": 7.152, "b": 12.343, "c": 7.767, "beta": 107.89}, "sites": [["Ca", "2a", 0, 0, 0], ["Ca", "4g", 0, 0.3277, 0], ["Ca", "4h", 0, 0.1658, 0.5], ["As", "4i", 0.2596, 0, 0.7498], ["As", "4i", 0.4446, 0, 0.3295], ["As", "8j", 0.2439, 0.3376, 0.7467]], "relaxed_in": "r²SCAN+rVV10", "starting_structure": "a guess, made by putting other elements into another crystal's structure, and relaxing or resizing it with learned potentials"}, "ground_state": {"method": "r²SCAN+rVV10", "program": "dft", "energy_above_hull_meV_per_atom": 17, "magnetic_order": "none"}, "notes_on_the_results": {"notes": ["The remaining notes are on the crystal's structure and ground state.", "At its size, the gap in r²SCAN+rVV10 is typically 20 to 40% too narrow, by our tests, and can be under half the real one."]}, "run_times": {"this_property": ["r²SCAN+rVV10 single point with band energies, 6 runs (13 atoms, 84 k-points): from 11 s (bands at 55 k-points) to 46 s (bands at 320 k-points) on 16 vCPUs (AMD EPYC), summing to 3.1 min.", "r²SCAN+rVV10 single point with band energies (13 atoms, 84 k-points, bands at 1 k-point): 25 s on 4 vCPUs (AMD EPYC).", "BoltzTraP2, band interpolation and Boltzmann transport (13 atoms, 5 bands, 728 irreducible k-points): 37 s on 4 vCPUs (AMD EPYC).", "Together these used 54 vCPU-minutes."]}}